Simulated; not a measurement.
{"series": "Core-level shifts of Sn in germanium", "what_changes": "its site, its partner and the charge", "about": "These values are gathered from the members' own records, and the series may have further members that aren't given here. A pair of members is compared in the methods that have both. The methods disagree on it if two put it in opposite orders, each by more than any stated margin, and it's otherwise too close to tell if one is within that margin. Signs are counted likewise. A percentage is null where the mean size is within the margin. Agreement between methods doesn't show that they're right.", "quantities": [{"quantity": "its Sn 3d shift, against the line of Sn_Ge(0) in the same crystal, in eV", "methods_and_checks": ["Each is a ΔSCF shift in VASP, with a whole core hole, on r²SCAN's structure in a cell of 216 sites, and is positive for a higher binding energy. A small v is a vacancy. This method missed its lab check: r²SCAN's shifts of hosts' atoms were a mean 56% off those measured for the same bonds at surfaces, at interfaces and in films, mostly too large at charged defects and too small at neutral ones, and its shifts of guests were 89% off. That of Si–H in silicon had the wrong sign, and no metal's line was checked. With one k-point, atoms that should be alike beside a deep defect in silicon can differ in their places and shifts, and the most shifted of them is the one given. This host's narrow gap probably gives it the same error."], "members": [{"member": "As_Ge–Sn_Ge(+1)", "note": "The Sn has 3 Ge at 2.58 to 2.59 Å and 1 As at 2.63 Å.", "r²SCAN": 0.53, "HSE06": 0.55, "PBEsol": 0.48}, {"member": "B_Ge–Sn_Ge(-1)", "note": "The Sn has 1 B at 2.30 Å and 3 Ge at 2.61 Å.", "r²SCAN": -0.28, "HSE06": -0.29, "PBEsol": -0.26}, {"member": "Bi_Ge–Sn_Ge(+1)", "note": "The Sn has 3 Ge at 2.57 Å and 1 Bi at 2.81 Å.", "r²SCAN": 0.36, "HSE06": 0.38, "PBEsol": 0.33}, {"member": "C_Ge–Sn_Ge(0)", "note": "The Sn has 1 C at 2.27 Å and 3 Ge at 2.62 Å.", "r²SCAN": 0.29, "HSE06": 0.31, "PBEsol": 0.26}, {"member": "N_Ge–Sn_Ge(+1)", "note": "The Sn has 1 N at 2.29 Å and 3 Ge at 2.63 to 2.64 Å. With the hole the lowest empty level lies only 0.03 eV in r²SCAN above the highest filled one, at this k-point, and the far atoms feel only part of the charge that they do of a hole in the perfect crystal (71% in r²SCAN). So some charge may have fallen towards that hole, or another final state may lie close by, and this shift is less sure.", "r²SCAN": 0.78, "HSE06": 0.86}, {"member": "N_Ge–Sn_Ge(-1)", "note": "The Sn has 1 N at 2.14 Å and 3 Ge at 2.66 Å. With the hole the lowest empty level lies only 0.18 eV in PBEsol above the highest filled one, at this k-point. So some charge may have fallen towards that hole, or another final state may lie close by, and this shift is less sure.", "r²SCAN": 0.13, "HSE06": 0.18, "PBEsol": 0.1}, {"member": "P_Ge–Sn_Ge(+1)", "note": "The Sn has 1 P at 2.56 Å and 3 Ge at 2.59 to 2.60 Å.", "r²SCAN": 0.58, "HSE06": 0.6, "PBEsol": 0.53}, {"member": "S_Ge–Sn_Ge(+2)", "note": "The Sn has 3 Ge at 2.59 Å and 1 S at 2.65 Å. With the hole the lowest empty level lies only 0.09 eV in r²SCAN above the highest filled one, at this k-point. So some charge may have fallen towards that hole, or another final state may lie close by, and this shift is less sure.", "r²SCAN": 1.02, "HSE06": 1.1}, {"member": "Sb_Ge–Sn_Ge(+1)", "note": "The Sn has 3 Ge at 2.58 Å and 1 Sb at 2.76 Å.", "r²SCAN": 0.42, "HSE06": 0.44, "PBEsol": 0.39}, {"member": "Si_Ge–Sn_Ge(0)", "note": "The Sn has 1 Si at 2.55 Å and 3 Ge at 2.58 Å.", "r²SCAN": 0.0, "HSE06": 0.0, "PBEsol": 0.0}, {"member": "Sn_Ge–F_i(+1)", "note": "The Sn has 1 F at 2.08 Å and 3 Ge at 2.55 to 2.57 Å.", "r²SCAN": 0.81, "HSE06": 0.86, "PBEsol": 0.67}, {"member": "Sn_Ge–F_i(-1)", "note": "The Sn has 1 F at 2.33 Å and 4 Ge at 2.58 to 2.62 Å.", "r²SCAN": -0.33, "HSE06": -0.34, "PBEsol": -0.31}, {"member": "Sn_Ge–H_i(-1)", "note": "The Sn has 4 Ge at 2.61 to 2.81 Å.", "r²SCAN": -0.7, "HSE06": -0.71, "PBEsol": -0.61}, {"member": "Sn_Ge–Li_i(+1)", "note": "The Sn has 4 Ge at 2.57 to 2.63 Å and 1 Li at 2.89 Å.", "r²SCAN": 0.29, "HSE06": 0.3, "PBEsol": 0.27}, {"member": "Sn_Ge–v_Ge(-2)", "note": "The Sn has 6 Ge at 2.84 to 2.85 Å. With the hole the far atoms feel only part of the charge that they do of a hole in the perfect crystal (65% in r²SCAN). So some charge may have fallen towards that hole, or another final state may lie close by, and this shift is less sure.", "r²SCAN": -0.35, "HSE06": -0.23}], "agreement": {"margin": 0.1, "all methods": {"on_each_member's_sign": {"agree": 13, "disagree": 0, "too_close_to_tell": 2}, "on_each_pair's_order": {"agree": 94, "disagree": 0, "too_close_to_tell": 11}}, "HSE06 against r²SCAN": {"on_each_member's_sign": {"agree": 14, "disagree": 0, "too_close_to_tell": 1}, "on_each_pair's_order": {"agree": 96, "disagree": 0, "too_close_to_tell": 9}, "mean_difference": 0.0307, "mean_absolute_difference_as_percent_of_the_mean_size": 7.6, "mean_absolute_difference_in_changes_between_members_as_percent_of_their_mean_size": 7.3}, "PBEsol against r²SCAN": {"on_each_member's_sign": {"agree": 10, "disagree": 0, "too_close_to_tell": 2}, "on_each_pair's_order": {"agree": 58, "disagree": 0, "too_close_to_tell": 8}, "mean_difference": -0.0208, "mean_absolute_difference_as_percent_of_the_mean_size": 10.8, "mean_absolute_difference_in_changes_between_members_as_percent_of_their_mean_size": 11.5}}}]}